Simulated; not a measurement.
{"material": "P312 SrGeTeO₆(11-20) on P4₂/mnm TiO₂(101)", "family": "junctions of semiconductors and insulators", "design": {"substrate": "TiO2", "film": "SrGeTeO6", "fit": 1}, "method": "One abrupt interface between two stoichiometric slabs in vacuum, at 0 K, with the film strained to the substrate. Indices are on the axes of each space group's standard setting. Each crystal was relaxed beforehand in r²SCAN+rVV10 in VASP. The learned potential PET-MAD ranked its faces and endings, and with D3 chose the arrangement, and but for magnetic metals and some other magnets set the film's thinning and inner displacements and each slab's far face, which DFT holds as they are. r²SCAN+rVV10 in our DFT code (PAW, 480 eV, dipole correction) relaxed up to 6 Å on each side of the interface, and the same atoms of each slab alone, for up to three pairs of endings. The values are those of the pair with the highest work of separation less the cost of its two cuts, which is the potential's less what the bare slabs gain in DFT. Band edges are those of the unstrained bulk crystals in HSE06, plus any spin–orbit shift from r²SCAN in VASP, lined up by the atoms' potentials in each slab's middle, and followed to the interface along any field there.", "check_against_measurements": {"summary": "The valence offsets were compared with published measurements on 103 pairs, whatever face was measured, and the conduction offsets on 40, many of them derived from measured gaps. They were 0.91 and 0.93 eV off (root mean square). Half of the valence offsets were within 0.38 eV, but 19 missed by over 1 eV, and the worst by 3.9 eV. Sorted afterwards, those with a face that is said to be made neutral by a partly filled plane, or with a warning of a field, did no better than predicting no change, and those with a gap of over 6 eV were about 1.2 eV off. The work and the dipole are unchecked. About a fifth of the library was added after this comparison: most of its magnets, ordered alloys and semimetals, every crystal of over 24 atoms, and those with Pr, Nd or a noble gas.", "properties": {"valence offset": {"bar": "missed, with a mean error in a change of 0.92 eV, against a bar of 0.35 and 1.76 for predicting no change", "least_change_taken_as_resolved": "0.95 eV"}, "conduction offset": {"bar": "missed, with a mean error in a change of 0.70 eV, against a bar of 0.35 and 1.42 for predicting no change", "least_change_taken_as_resolved": "0.95 eV"}}}, "warnings": ["Nothing tests how far the two crystals would react in time, or whether this interface could be grown. Other faces, endings or oxygen contents can give very different values."], "caution": "Some of these results are doubtful; see the notes after them.", "substrate": {"formula": "TiO2", "space_group": "P4_2/mnm", "lattice_lengths_A": [4.587, 4.587, 2.957], "face": "(101)", "cells_in_the_ending": 1, "outer_planes_before_relaxing": "O₂, Ti₂ at 0.8 Å, O₂ at 1.5 Å, O₂ at 2.5 Å", "on_the_relaxed_bare_face": "each element's outermost atom lies at a depth of 0.0 Å for O and 0.8 Å for Ti", "hse06_gap_eV": 3.37, "r2scan_rvv10_gap_without_spin_orbit_coupling_eV": 2.21, "spin_orbit_coupling_included": false, "bare_ionisation_energy_eV": 7.54, "bare_electron_affinity_eV": 4.16}, "film": {"formula": "SrGeTeO6", "space_group": "P312", "lattice_lengths_A": [5.067, 5.067, 5.397], "face": "(11-20)", "cells_in_the_ending": 1, "outer_planes_before_relaxing": "O₂, O at 0.4 Å, SrGeTe at 1.0 Å, O at 1.6 Å", "on_the_relaxed_bare_face": "each element's outermost atom lies at a depth of 0.0 Å for O, 1.0 Å for Sr, 1.1 Å for Ge and 1.2 Å for Te", "note": "The lattice lengths are the unstrained crystal's, and the bare levels the strained film's.", "hse06_gap_eV": 5.25, "r2scan_rvv10_gap_without_spin_orbit_coupling_eV": 4.07, "spin_orbit_coupling_included": true, "bare_ionisation_energy_eV": 9.07, "bare_electron_affinity_eV": 3.83}, "fit": "1 cell of SrGeTeO₆(11-20) on 2 of TiO₂(101), with [0001] along [10-1], in 50.1 Å² and 168 atoms; the film is strained by +4.5% and +1.1% in the plane and −2.3% along its normal", "values": {"valence_offset_eV": -1.68, "conduction_offset_eV": 0.19, "work_of_separation_J_per_m2": 1.63, "shortest_distance_across_A": 1.88, "interface_dipole_eV": -0.14, "alignment": "straddling (type I), with the lower conduction edge in TiO₂ and the higher valence edge in TiO₂"}, "standard_errors": {"valence_offset_eV": 0.06, "conduction_offset_eV": 0.06, "interface_dipole_eV": 0.06}, "definitions": {"valence_offset_eV": "The film's valence edge less the substrate's.", "conduction_offset_eV": "The film's conduction edge less the substrate's.", "work_of_separation_J_per_m2": "The energy to part the interface into two relaxed slabs, with the film still strained.", "shortest_distance_across_A": "The shortest distance between an atom of the substrate and one of the film.", "interface_dipole_eV": "How far joining raises the film's levels against the substrate's, from where a common vacuum level puts them.", "standard_errors": "Rough allowances for tied endings, a field in a slab, charge in r²SCAN's bands or a semimetal's gap on the k-mesh. They aren't statistical, and leave out the method's own error."}, "search": ["the learned potential PET-MAD, with D3's dispersion, relaxed 32 placings, and has a work of separation of 1.60 J/m² for this one", "TiO₂ ends, before relaxing and in one cell of its face, in O₂, Ti₂ at 0.8 Å, O₂ at 1.5 Å, O₂ at 2.5 Å", "SrGeTeO₆ ends, before relaxing and in one cell of its face, in O₂, O at 0.4 Å, SrGeTe at 1.0 Å, O at 1.6 Å", "SrGeTeO₆ is chiral, and the search may have laid it in either hand"], "other_endings": [], "bonding": "shortest distance across 1.88 Å (Te–O, the film's atom first); contacts within 1.17 times their covalent radii and 0.7 Å of both atoms' shortest: Te–O 2.0 per nm² at 1.88 Å, O–Ti 4.0 per nm² at 1.90–1.99 Å, Sr–O 2.0 per nm² at 2.46 Å", "structure": {"cell_A": [[0.0, 5.458, 0.0], [-9.175, 0.0, 0.0], [0.0, 0.0, 53.76]], "symbols": "O O Ti Ti O O O O Ti Ti O O O O Ti Ti O O O O Ti Ti O O O O Ti Ti O O O O Ti Ti O O O O Ti Ti O O O O Ti Ti O O O O Ti Ti O O O O Ti Ti O O O O Ti Ti O O O O Ti Ti O O O O Ti Ti O O O O Ti Ti O O O O Ti Ti O O O O Ti Ti O O O O O Sr Ge Te O O O O O O Sr Ge Te O O O O O O Sr Ge Te O O O O O O Sr Ge Te O O O O O O Sr Ge Te O O O O O O Sr Ge Te O O O O O O Sr Ge Te O O O O O O Sr Ge Te O O O", "substrate_atoms": 96, "positions_from_the_learned_potential_A": [[-3.26, 4.52, 7.1], [-3.63, 1.8, 7.1], [-4.36, 0.34, 7.91], [-2.52, 3.07, 7.91], [-1.39, 1.43, 8.54], [-0.9, 4.16, 8.55], [-3.22, 2.94, 9.58], [-3.66, 0.21, 9.58], [-4.69, 4.09, 10.26], [-2.19, 1.36, 10.26], [-1.38, 5.3, 11.05], [-0.91, 2.57, 11.05], [-3.18, 1.35, 12.02], [-3.7, 4.08, 12.02], [-4.59, 2.55, 12.78], [-2.29, 5.28, 12.78], [-1.4, 3.73, 13.54], [-0.9, 1.0, 13.54], [-3.19, 5.24, 14.51], [-3.69, 2.51, 14.51], [-4.59, 0.95, 15.27], [-2.29, 3.68, 15.27], [-1.4, 2.12, 16.03], [-0.9, 4.85, 16.03], [-3.19, 3.63, 17.0], [-3.69, 0.91, 17.0], [-4.59, 4.81, 17.75], [-2.29, 2.08, 17.75], [-1.4, 0.52, 18.51], [-0.9, 3.25, 18.51], [-3.19, 2.03, 19.48], [-3.69, 4.76, 19.48], [-4.59, 3.2, 20.24], [-2.29, 0.48, 20.24], [-1.4, 4.39, 21.05], [-0.93, 1.66, 20.99], [-3.23, 0.42, 21.94], [-3.71, 3.18, 21.99], [-4.5, 1.56, 22.8], [-2.32, 4.37, 22.7], [-1.47, 2.81, 23.46], [-1.01, 0.12, 23.59], [-3.31, 4.29, 24.57], [-3.68, 1.53, 24.4], [-4.82, 5.41, 25.43], [-2.35, 2.89, 25.18], [-2.64, 1.96, 26.74], [-0.9, 3.88, 25.79], [-7.84, 4.52, 7.1], [-8.21, 1.8, 7.1], [-8.95, 0.34, 7.91], [-7.11, 3.07, 7.91], [-5.98, 1.43, 8.54], [-5.49, 4.16, 8.55], [-7.81, 2.94, 9.58], [-8.25, 0.21, 9.58], [-0.11, 4.09, 10.26], [-6.77, 1.36, 10.26], [-5.97, 5.3, 11.05], [-5.5, 2.57, 11.05], [-7.77, 1.35, 12.02], [-8.28, 4.08, 12.02], [0.0, 2.55, 12.78], [-6.88, 5.28, 12.78], [-5.98, 3.73, 13.54], [-5.49, 1.0, 13.54], [-7.78, 5.24, 14.51], [-8.28, 2.51, 14.51], [0.0, 0.95, 15.27], [-6.88, 3.68, 15.27], [-5.98, 2.12, 16.03], [-5.49, 4.85, 16.03], [-7.78, 3.63, 17.0], [-8.28, 0.91, 17.0], [0.0, 4.81, 17.75], [-6.88, 2.08, 17.75], [-5.98, 0.52, 18.51], [-5.49, 3.25, 18.51], [-7.78, 2.03, 19.48], [-8.28, 4.76, 19.48], [0.0, 3.2, 20.24], [-6.88, 0.48, 20.24], [-5.99, 4.4, 21.0], [-5.5, 1.67, 20.95], [-7.83, 0.42, 21.96], [-8.31, 3.15, 21.97], [-0.06, 1.66, 22.76], [-6.88, 4.44, 22.68], [-5.97, 2.77, 23.41], [-5.56, 0.06, 23.53], [-7.8, 4.25, 24.4], [-8.32, 1.61, 24.41], [-9.09, 5.24, 25.17], [-6.77, 2.58, 24.99], [-5.9, 1.34, 25.99], [-5.87, 4.0, 25.96], [-8.6, 2.45, 46.66], [-3.24, 2.44, 46.56], [-5.93, 2.99, 45.71], [-1.52, 3.83, 45.61], [-4.43, 1.81, 45.53], [-7.41, 1.77, 45.48], [-5.87, 0.55, 45.45], [-3.21, 0.28, 44.75], [-8.6, 0.36, 44.75], [-4.12, 2.46, 43.84], [-7.77, 2.52, 43.78], [-1.32, 2.29, 43.68], [-5.89, 4.13, 43.26], [-9.02, 1.21, 43.08], [-2.83, 1.19, 43.1], [-1.3, 0.04, 42.63], [-7.67, 0.12, 42.23], [-4.17, 0.11, 42.17], [-8.84, 2.18, 41.49], [-3.02, 2.18, 41.46], [-5.91, 2.22, 41.2], [-1.31, 3.89, 40.6], [-4.42, 1.16, 40.61], [-7.42, 1.16, 40.61], [-5.89, 0.04, 40.05], [-3.07, 0.08, 39.7], [-8.75, 0.1, 39.68], [-4.19, 2.23, 39.07], [-7.71, 2.27, 39.06], [-1.32, 2.22, 38.72], [-5.89, 3.89, 38.12], [-9.0, 1.16, 38.13], [-2.83, 1.16, 38.13], [-1.3, 0.04, 37.58], [-7.66, 0.08, 37.23], [-4.16, 0.1, 37.2], [-8.78, 2.23, 36.6], [-3.12, 2.27, 36.59], [-5.91, 2.22, 36.25], [-1.31, 3.89, 35.65], [-4.42, 1.16, 35.66], [-7.42, 1.16, 35.66], [-5.89, 0.04, 35.1], [-3.07, 0.08, 34.76], [-8.75, 0.1, 34.73], [-4.19, 2.23, 34.12], [-7.71, 2.27, 34.11], [-1.32, 2.22, 33.77], [-5.89, 3.89, 33.17], [-9.0, 1.16, 33.18], [-2.83, 1.16, 33.18], [-1.3, 0.04, 32.63], [-7.63, 0.09, 32.33], [-4.22, 0.1, 32.31], [-8.77, 2.16, 31.59], [-3.1, 2.19, 31.57], [-5.89, 2.24, 31.17], [-1.35, 3.8, 30.6], [-4.42, 1.06, 30.72], [-7.4, 1.08, 30.7], [-5.89, 5.45, 30.16], [-3.25, 5.33, 29.9], [-8.56, 5.25, 29.79], [-4.13, 2.02, 29.09], [-7.72, 2.0, 29.03], [-1.3, 1.9, 28.98], [-5.75, 3.68, 28.39], [-9.14, 0.81, 28.39], [-2.83, 0.83, 28.25], [-1.4, 5.05, 28.11], [-8.53, 0.61, 26.78], [-4.03, 5.21, 27.25]], "relaxed_positions_A": [[-3.26, 4.52, 7.1], [-3.63, 1.8, 7.1], [-4.36, 0.34, 7.91], [-2.52, 3.07, 7.91], [-1.39, 1.43, 8.54], [-0.9, 4.16, 8.55], [-3.22, 2.94, 9.58], [-3.66, 0.21, 9.58], [-4.69, 4.09, 10.26], [-2.19, 1.36, 10.26], [-1.38, 5.3, 11.05], [-0.91, 2.57, 11.05], [-3.18, 1.35, 12.02], [-3.7, 4.08, 12.02], [-4.59, 2.55, 12.78], [-2.29, 5.28, 12.78], [-1.4, 3.73, 13.54], [-0.9, 1.0, 13.54], [-3.19, 5.24, 14.51], [-3.69, 2.51, 14.51], [-4.59, 0.95, 15.27], [-2.29, 3.68, 15.27], [-1.4, 2.12, 16.03], [-0.9, 4.85, 16.03], [-3.19, 3.63, 17.0], [-3.69, 0.91, 17.0], [-4.59, 4.81, 17.75], [-2.29, 2.08, 17.75], [-1.4, 0.52, 18.51], [-0.9, 3.25, 18.51], [-3.19, 2.03, 19.48], [-3.69, 4.76, 19.48], [-4.59, 3.2, 20.24], [-2.29, 0.48, 20.24], [-1.4, 4.39, 21.05], [-0.93, 1.66, 20.99], [-3.22, 0.42, 21.94], [-3.71, 3.18, 21.98], [-4.54, 1.52, 22.81], [-2.36, 4.34, 22.69], [-1.47, 2.8, 23.46], [-1.01, 0.12, 23.59], [-3.31, 4.28, 24.57], [-3.67, 1.52, 24.4], [-4.82, 5.41, 25.44], [-2.36, 2.88, 25.18], [-2.64, 1.97, 26.76], [-0.9, 3.87, 25.78], [-7.84, 4.52, 7.1], [-8.21, 1.8, 7.1], [-8.95, 0.34, 7.91], [-7.11, 3.07, 7.91], [-5.98, 1.43, 8.54], [-5.49, 4.16, 8.55], [-7.81, 2.94, 9.58], [-8.25, 0.21, 9.58], [-0.11, 4.09, 10.26], [-6.77, 1.36, 10.26], [-5.97, 5.3, 11.05], [-5.5, 2.57, 11.05], [-7.77, 1.35, 12.02], [-8.28, 4.08, 12.02], [0.0, 2.55, 12.78], [-6.88, 5.28, 12.78], [-5.98, 3.73, 13.54], [-5.49, 1.0, 13.54], [-7.78, 5.24, 14.51], [-8.28, 2.51, 14.51], [0.0, 0.95, 15.27], [-6.88, 3.68, 15.27], [-5.98, 2.12, 16.03], [-5.49, 4.85, 16.03], [-7.78, 3.63, 17.0], [-8.28, 0.91, 17.0], [0.0, 4.81, 17.75], [-6.88, 2.08, 17.75], [-5.98, 0.52, 18.51], [-5.49, 3.25, 18.51], [-7.78, 2.03, 19.48], [-8.28, 4.76, 19.48], [0.0, 3.2, 20.24], [-6.88, 0.48, 20.24], [-5.99, 4.39, 21.0], [-5.5, 1.66, 20.97], [-7.83, 0.42, 21.96], [-8.3, 3.15, 21.96], [-0.08, 1.63, 22.78], [-6.92, 4.4, 22.66], [-5.96, 2.78, 23.43], [-5.55, 0.05, 23.53], [-7.8, 4.25, 24.39], [-8.31, 1.61, 24.4], [-9.1, 5.24, 25.18], [-6.78, 2.58, 25.01], [-5.89, 1.35, 25.99], [-5.88, 4.01, 25.97], [-8.61, 2.45, 46.65], [-3.24, 2.44, 46.55], [-5.93, 3.0, 45.7], [-1.53, 3.83, 45.6], [-4.43, 1.81, 45.52], [-7.41, 1.77, 45.47], [-5.87, 0.55, 45.44], [-3.21, 0.28, 44.74], [-8.6, 0.36, 44.74], [-4.12, 2.46, 43.83], [-7.77, 2.52, 43.77], [-1.32, 2.29, 43.67], [-5.89, 4.14, 43.25], [-9.02, 1.21, 43.07], [-2.83, 1.19, 43.09], [-1.3, 0.05, 42.62], [-7.68, 0.13, 42.22], [-4.17, 0.12, 42.16], [-8.84, 2.18, 41.48], [-3.02, 2.19, 41.45], [-5.91, 2.22, 41.19], [-1.31, 3.89, 40.59], [-4.42, 1.16, 40.6], [-7.42, 1.16, 40.6], [-5.89, 0.04, 40.04], [-3.07, 0.08, 39.69], [-8.75, 0.1, 39.67], [-4.19, 2.23, 39.06], [-7.71, 2.27, 39.05], [-1.33, 2.22, 38.71], [-5.9, 3.89, 38.11], [-9.01, 1.16, 38.12], [-2.83, 1.16, 38.12], [-1.3, 0.04, 37.57], [-7.66, 0.08, 37.22], [-4.16, 0.1, 37.19], [-8.78, 2.23, 36.59], [-3.13, 2.27, 36.58], [-5.91, 2.22, 36.24], [-1.31, 3.89, 35.64], [-4.42, 1.16, 35.65], [-7.42, 1.16, 35.65], [-5.89, 0.04, 35.09], [-3.07, 0.08, 34.74], [-8.75, 0.1, 34.72], [-4.19, 2.23, 34.11], [-7.71, 2.27, 34.1], [-1.33, 2.22, 33.76], [-5.9, 3.89, 33.16], [-9.01, 1.16, 33.17], [-2.83, 1.16, 33.17], [-1.3, 0.04, 32.62], [-7.63, 0.09, 32.32], [-4.2, 0.1, 32.3], [-8.76, 2.15, 31.58], [-3.1, 2.19, 31.57], [-5.9, 2.23, 31.17], [-1.35, 3.8, 30.6], [-4.42, 1.06, 30.71], [-7.4, 1.08, 30.7], [-5.89, 5.44, 30.17], [-3.25, 5.33, 29.89], [-8.55, 5.25, 29.79], [-4.13, 2.02, 29.08], [-7.71, 2.0, 29.04], [-1.3, 1.9, 28.99], [-5.75, 3.69, 28.41], [-9.14, 0.81, 28.39], [-2.83, 0.84, 28.25], [-1.39, 5.07, 28.11], [-8.54, 0.64, 26.78], [-4.02, 5.22, 27.25]], "largest_force_eV_per_A": 0.066}, "notes_on_the_results": {"warnings": ["The slab of SrGeTeO₆ carries a field, by which its levels are put 0.38 eV lower at the interface than in its middle. The values are less sure for that.", "Alone, the slab of SrGeTeO₆ has states deep in its gap, as a face that isn't fully reconstructed does. Its bare levels, the dipole and the work may therefore be far from a real surface's, and so may the line-up where the crystals hardly bond.", "The joined cell has rearranged, moving an atom of O in TiO₂ by 1.7 Å, and another search could end elsewhere.", "The crystals have begun to react or mix, and the values include that. These atoms have lost at least half of their shortest bonds to their own crystal, and are bonded to the other: 1 O of TiO₂ (from Ti to Te)."]}, "run_times": ["structure search with the learned potential PET-MAD and D3 (168 atoms): 369 s on 16 vCPUs (Intel Xeon).", "r²SCAN+rVV10 potentials and edges of a bulk crystal in our DFT code, 2 runs (6 to 9 atoms): 4 to 5 s each on 16 vCPUs (AMD EPYC).", "HSE06 band edges of a bulk crystal in our DFT code, 2 runs (6 to 9 atoms): 6 to 10 s each on 16 vCPUs (AMD EPYC).", "r²SCAN+rVV10 relaxation of a slab in our DFT code, 3 runs (72 to 168 atoms): 78 to 263 s each on 16 vCPUs (AMD EPYC).", "r²SCAN+rVV10 single point of a slab in our DFT code, 3 runs (72 to 168 atoms): 25 to 173 s each on 16 vCPUs (AMD EPYC)."]}